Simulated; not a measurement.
{"material": "Pm-3m KTaO₃(100) on P4₂/nmc HfO₂(001)", "family": "junctions of semiconductors and insulators", "design": {"substrate": "HfO2 P4_2/nmc", "film": "KTaO3", "fit": 1}, "method": "One abrupt interface between two stoichiometric slabs in vacuum, at 0 K, with the film strained to the substrate. Indices are on the axes of each space group's standard setting. Each crystal was relaxed beforehand in r²SCAN+rVV10 in VASP. The learned potential PET-MAD ranked its faces and endings, and with D3 chose the arrangement, and but for magnetic metals and some other magnets set the film's thinning and inner displacements and each slab's far face, which DFT holds as they are. r²SCAN+rVV10 in our DFT code (PAW, 480 eV, dipole correction) relaxed up to 6 Å on each side of the interface, and the same atoms of each slab alone, for up to three pairs of endings. The values are those of the pair with the highest work of separation less the cost of its two cuts, which is the potential's less what the bare slabs gain in DFT. Band edges are those of the unstrained bulk crystals in HSE06, plus any spin–orbit shift from r²SCAN in VASP, lined up by the atoms' potentials in each slab's middle, and followed to the interface along any field there.", "check_against_measurements": {"summary": "The valence offsets were compared with published measurements on 103 pairs, whatever face was measured, and the conduction offsets on 40, many of them derived from measured gaps. They were 0.91 and 0.93 eV off (root mean square). Half of the valence offsets were within 0.38 eV, but 19 missed by over 1 eV, and the worst by 3.9 eV. Sorted afterwards, those with a face that is said to be made neutral by a partly filled plane, or with a warning of a field, did no better than predicting no change, and those with a gap of over 6 eV were about 1.2 eV off. The work and the dipole are unchecked. About a fifth of the library was added after this comparison: most of its magnets, ordered alloys and semimetals, every crystal of over 24 atoms, and those with Pr, Nd or a noble gas.", "properties": {"valence offset": {"bar": "missed, with a mean error in a change of 0.92 eV, against a bar of 0.35 and 1.76 for predicting no change", "least_change_taken_as_resolved": "0.95 eV"}, "conduction offset": {"bar": "missed, with a mean error in a change of 0.70 eV, against a bar of 0.35 and 1.42 for predicting no change", "least_change_taken_as_resolved": "0.95 eV"}}}, "warnings": ["Nothing tests how far the two crystals would react in time, or whether this interface could be grown. Other faces, endings or oxygen contents can give very different values."], "caution": "Some of these results are doubtful; see the notes after them.", "substrate": {"formula": "HfO2", "space_group": "P4_2/nmc", "lattice_lengths_A": [3.564, 3.564, 5.152], "face": "(001)", "cells_in_the_ending": 1, "outer_planes_before_relaxing": "O, Hf at 1.0 Å, O at 2.1 Å, O at 2.6 Å", "on_the_relaxed_bare_face": "each element's outermost atom lies at a depth of 0.0 Å for O and 0.9 Å for Hf", "hse06_gap_eV": 6.3, "r2scan_rvv10_gap_without_spin_orbit_coupling_eV": 5.16, "spin_orbit_coupling_included": true, "bare_ionisation_energy_eV": 9.07, "bare_electron_affinity_eV": 2.77}, "film": {"formula": "KTaO3", "space_group": "Pm-3m", "lattice_lengths_A": [3.982, 3.982, 3.982], "face": "(100)", "cells_in_the_ending": 2, "outer_planes_before_relaxing": "KO, Ta₂O₄ at 2.0 Å", "on_the_relaxed_bare_face": "each element's outermost atom lies at a depth of 0.0 Å for K, 0.1 Å for O and 1.9 Å for Ta", "note": "The lattice lengths are the unstrained crystal's, and the bare levels the strained film's.", "hse06_gap_eV": 3.43, "r2scan_rvv10_gap_without_spin_orbit_coupling_eV": 2.63, "spin_orbit_coupling_included": true, "bare_ionisation_energy_eV": 5.54, "bare_electron_affinity_eV": 2.11}, "fit": "4 cells of KTaO₃(100) on 5 of HfO₂(001), with [010] along [120], in 63.5 Å² and 205 atoms; the film is strained by +0.1% and +0.1% in the plane and +0.2% along its normal", "values": {"valence_offset_eV": 1.02, "conduction_offset_eV": -1.85, "work_of_separation_J_per_m2": 0.45, "shortest_distance_across_A": 2.16, "interface_dipole_eV": -2.52, "alignment": "straddling (type I), with the lower conduction edge in KTaO₃ and the higher valence edge in KTaO₃"}, "standard_errors": {}, "definitions": {"valence_offset_eV": "The film's valence edge less the substrate's.", "conduction_offset_eV": "The film's conduction edge less the substrate's.", "work_of_separation_J_per_m2": "The energy to part the interface into two relaxed slabs, with the film still strained.", "shortest_distance_across_A": "The shortest distance between an atom of the substrate and one of the film.", "interface_dipole_eV": "How far joining raises the film's levels against the substrate's, from where a common vacuum level puts them."}, "search": ["the learned potential PET-MAD, with D3's dispersion, relaxed 32 placings, and has a work of separation of 0.37 J/m² for this one", "HfO₂ ends, before relaxing and in one cell of its face, in O, Hf at 1.0 Å, O at 2.1 Å, O at 2.6 Å", "KTaO₃(100) is made neutral by a partly filled outer plane, and ends, before relaxing and in 2 cells of its face, in KO, Ta₂O₄ at 2.0 Å"], "other_endings": [], "bonding": "shortest distance across 2.16 Å (O–Hf, the film's atom first); contacts within 1.17 times their covalent radii and 0.7 Å of both atoms' shortest: O–Hf 1.6 per nm² at 2.16 Å, K–O 6.3 per nm² at 2.49–2.87 Å", "structure": {"cell_A": [[3.564, 7.128, 0.0], [-7.128, 3.564, 0.0], [0.0, 0.0, 53.76]], "symbols": "O Hf O O Hf O O Hf O O Hf O O Hf O O Hf O O Hf O O Hf O O Hf O O Hf O O Hf O O Hf O O Hf O O Hf O O Hf O O Hf O O Hf O O Hf O O Hf O O Hf O O Hf O O Hf O O Hf O O Hf O O Hf O O Hf O O Hf O O Hf O O Hf O O Hf O O Hf O O Hf O O Hf O O Hf O O Hf O K O Ta O O Ta O O K O K O Ta O O Ta O O K O K O Ta O O Ta O O K O K O Ta O O Ta O O K O K O Ta O O Ta O O K O K O Ta O O Ta O O K O K O Ta O O Ta O O K O K O Ta O O Ta O O K O K O Ta O O Ta O O K O K O Ta O O Ta O O K O", "substrate_atoms": 105, "positions_from_the_learned_potential_A": [[-1.81, 3.57, 6.76], [-1.8, 5.35, 7.71], [-3.59, 5.36, 8.64], [-1.8, 3.57, 9.37], [-3.59, 3.56, 10.34], [-3.57, 5.35, 11.34], [-1.78, 3.56, 11.94], [-1.78, 5.35, 12.95], [-3.56, 5.35, 13.99], [-1.78, 3.56, 14.49], [-3.56, 3.56, 15.53], [-3.56, 5.35, 16.57], [-1.78, 3.56, 17.07], [-1.78, 5.35, 18.11], [-3.56, 5.38, 19.13], [-1.78, 3.6, 19.74], [-3.57, 3.58, 20.7], [-3.7, 5.37, 21.69], [-1.95, 3.56, 22.47], [-1.83, 5.35, 23.34], [-3.62, 5.38, 24.3], [-1.81, 7.14, 6.76], [-1.8, 8.92, 7.71], [-3.59, 8.92, 8.64], [-1.8, 7.14, 9.37], [-3.59, 7.13, 10.34], [-3.57, 8.91, 11.34], [-1.78, 7.13, 11.94], [-1.78, 8.91, 12.95], [-3.56, 8.91, 13.99], [-1.78, 7.13, 14.49], [-3.56, 7.13, 15.53], [-3.56, 8.91, 16.57], [-1.78, 7.13, 17.07], [-1.78, 8.91, 18.11], [-3.57, 8.93, 19.13], [-1.78, 7.16, 19.7], [-3.56, 7.14, 20.69], [-3.66, 8.93, 21.69], [-1.9, 7.11, 22.36], [-1.83, 8.92, 23.2], [-3.52, 9.0, 24.29], [-5.37, 3.57, 6.76], [-5.37, 5.35, 7.71], [-0.02, 1.79, 8.64], [-5.37, 3.57, 9.37], [3.54, 7.13, 10.34], [-0.0, 1.78, 11.34], [-5.34, 3.56, 11.94], [-5.35, 5.35, 12.95], [0.0, 1.78, 13.99], [-5.35, 3.56, 14.49], [0.0, 0.0, 15.53], [0.0, 1.78, 16.57], [-5.35, 3.56, 17.07], [-5.35, 5.35, 18.11], [-0.0, 1.8, 19.14], [-5.36, 3.59, 19.7], [0.01, 0.04, 20.7], [-0.14, 1.8, 21.72], [-5.45, 3.61, 22.36], [-5.38, 5.37, 23.34], [-0.05, 1.83, 24.34], [1.76, 3.57, 6.76], [1.76, 5.35, 7.71], [-0.02, 5.36, 8.64], [1.76, 3.57, 9.37], [-0.02, 3.56, 10.34], [-0.0, 5.35, 11.34], [-5.34, 7.13, 11.94], [1.78, 5.35, 12.95], [-0.0, 5.35, 13.99], [1.78, 3.56, 14.49], [0.0, 3.56, 15.53], [-0.0, 5.35, 16.57], [1.78, 3.56, 17.07], [1.78, 5.35, 18.11], [0.0, 5.38, 19.14], [1.77, 3.59, 19.73], [-0.0, 3.57, 20.72], [-0.14, 5.34, 21.72], [1.68, 3.6, 22.47], [1.78, 5.36, 23.43], [-0.06, 5.32, 24.35], [1.76, 7.14, 6.76], [-1.8, 1.79, 7.71], [-0.02, 8.92, 8.64], [1.76, 7.14, 9.37], [-0.02, 7.13, 10.34], [-0.0, 8.91, 11.34], [1.78, 7.13, 11.94], [-1.78, 1.78, 12.95], [-3.56, 1.78, 13.99], [1.78, 7.13, 14.49], [0.0, 7.13, 15.53], [-3.56, 1.78, 16.57], [1.78, 7.13, 17.07], [-1.78, 1.78, 18.11], [-3.56, 1.83, 19.12], [1.77, 7.16, 19.74], [-0.01, 7.1, 20.71], [-0.12, 8.91, 21.67], [1.65, 7.12, 22.5], [-1.86, 1.78, 23.4], [-0.15, 8.84, 24.27], [1.69, 7.13, 47.0], [-6.33, 4.46, 46.86], [-6.32, 4.46, 45.08], [-3.7, 9.76, 44.94], [-2.82, 7.13, 44.93], [-2.76, 2.67, 44.66], [-0.05, 8.05, 44.93], [-4.49, 3.56, 44.94], [1.69, 7.13, 42.84], [-6.33, 4.45, 42.77], [-1.87, 8.91, 42.86], [-2.76, 2.67, 42.82], [-6.33, 4.46, 40.81], [-3.65, 9.8, 40.81], [-2.76, 7.13, 40.81], [-2.76, 2.67, 40.81], [-0.09, 8.02, 40.81], [-4.54, 3.56, 40.81], [1.69, 7.13, 38.82], [-6.33, 4.46, 38.82], [-1.87, 8.91, 38.82], [-2.76, 2.67, 38.82], [-6.33, 4.46, 36.82], [-3.65, 9.8, 36.82], [-2.76, 7.13, 36.82], [-2.76, 2.67, 36.82], [-0.09, 8.02, 36.82], [-4.54, 3.56, 36.82], [1.69, 7.13, 34.83], [-6.33, 4.46, 34.83], [-1.87, 8.91, 34.83], [-2.76, 2.67, 34.83], [-6.33, 4.46, 32.83], [-3.65, 9.8, 32.83], [-2.76, 7.13, 32.83], [-2.76, 2.67, 32.83], [-0.09, 8.02, 32.83], [-4.54, 3.56, 32.83], [1.69, 7.13, 30.76], [-6.32, 4.44, 30.83], [-1.87, 8.91, 30.78], [-2.76, 2.67, 30.9], [-6.32, 4.44, 28.98], [-3.61, 9.83, 28.7], [-2.71, 7.13, 28.69], [-2.74, 2.67, 28.55], [-0.13, 7.99, 28.7], [-4.6, 3.56, 28.69], [-1.88, 8.91, 26.64], [-2.66, 2.7, 26.78], [-3.65, 5.35, 47.0], [-0.98, 6.24, 46.86], [-0.98, 6.24, 45.08], [-1.92, 4.42, 44.94], [-1.04, 1.78, 44.93], [-4.54, 8.02, 44.66], [-5.39, 6.27, 44.93], [0.86, 5.34, 44.94], [-3.65, 5.35, 42.84], [-0.98, 6.24, 42.77], [-0.09, 3.56, 42.86], [-4.55, 8.02, 42.82], [-0.98, 6.24, 40.81], [-1.87, 4.46, 40.81], [-0.98, 1.78, 40.81], [-4.54, 8.02, 40.81], [-5.44, 6.24, 40.81], [0.8, 5.35, 40.81], [-3.65, 5.35, 38.82], [-0.98, 6.24, 38.82], [-0.09, 3.56, 38.82], [-4.54, 8.02, 38.82], [-0.98, 6.24, 36.82], [-1.87, 4.46, 36.82], [-0.98, 1.78, 36.82], [-4.54, 8.02, 36.82], [-5.44, 6.24, 36.82], [0.8, 5.35, 36.82], [-3.65, 5.35, 34.83], [-0.98, 6.24, 34.83], [-0.09, 3.56, 34.83], [-4.54, 8.02, 34.83], [-0.98, 6.24, 32.83], [-1.87, 4.46, 32.83], [-0.98, 1.78, 32.83], [-4.54, 8.02, 32.83], [-5.44, 6.24, 32.83], [0.8, 5.35, 32.83], [-3.65, 5.35, 30.76], [-0.99, 6.26, 30.83], [-0.09, 3.57, 30.79], [-4.54, 8.02, 30.9], [-0.99, 6.24, 28.98], [-1.83, 4.5, 28.75], [-0.92, 1.77, 28.75], [-4.57, 8.01, 28.54], [-5.48, 6.19, 28.74], [0.74, 5.35, 28.75], [-0.09, 3.56, 26.54], [-4.64, 8.0, 26.78]], "relaxed_positions_A": [[-1.81, 3.57, 6.76], [-1.8, 5.35, 7.71], [-3.59, 5.36, 8.64], [-1.8, 3.57, 9.37], [-3.59, 3.56, 10.34], [-3.57, 5.35, 11.34], [-1.78, 3.56, 11.94], [-1.78, 5.35, 12.95], [-3.56, 5.35, 13.99], [-1.78, 3.56, 14.49], [-3.56, 3.56, 15.53], [-3.56, 5.35, 16.57], [-1.78, 3.56, 17.07], [-1.78, 5.35, 18.11], [-3.57, 5.33, 19.11], [-1.79, 3.54, 19.7], [-3.57, 3.5, 20.73], [-3.66, 5.35, 21.67], [-1.92, 3.45, 22.44], [-1.87, 5.28, 23.29], [-3.63, 5.3, 24.3], [-1.81, 7.14, 6.76], [-1.8, 8.92, 7.71], [-3.59, 8.92, 8.64], [-1.8, 7.14, 9.37], [-3.59, 7.13, 10.34], [-3.57, 8.91, 11.34], [-1.78, 7.13, 11.94], [-1.78, 8.91, 12.95], [-3.56, 8.91, 13.99], [-1.78, 7.13, 14.49], [-3.56, 7.13, 15.53], [-3.56, 8.91, 16.57], [-1.78, 7.13, 17.07], [-1.78, 8.91, 18.11], [-3.57, 8.85, 19.09], [-1.76, 7.09, 19.64], [-3.51, 7.11, 20.67], [-3.34, 8.87, 21.6], [-1.8, 7.01, 22.27], [-1.69, 8.83, 23.11], [-3.25, 8.93, 24.27], [-5.37, 3.57, 6.76], [-5.37, 5.35, 7.71], [-0.02, 1.79, 8.64], [-5.37, 3.57, 9.37], [3.54, 7.13, 10.34], [-0.0, 1.78, 11.34], [-5.34, 3.56, 11.94], [-5.35, 5.35, 12.95], [0.0, 1.78, 13.99], [-5.35, 3.56, 14.49], [0.0, 0.0, 15.53], [0.0, 1.78, 16.57], [-5.35, 3.56, 17.07], [-5.35, 5.35, 18.11], [-0.01, 1.75, 19.14], [-5.34, 3.53, 19.68], [0.05, -0.05, 20.73], [-0.01, 1.73, 21.77], [-5.25, 3.55, 22.33], [-5.36, 5.33, 23.35], [-0.0, 1.73, 24.4], [1.76, 3.57, 6.76], [1.76, 5.35, 7.71], [-0.02, 5.36, 8.64], [1.76, 3.57, 9.37], [-0.02, 3.56, 10.34], [-0.0, 5.35, 11.34], [-5.34, 7.13, 11.94], [1.78, 5.35, 12.95], [0.0, 5.35, 13.99], [1.78, 3.56, 14.49], [0.0, 3.56, 15.53], [0.0, 5.35, 16.57], [1.78, 3.56, 17.07], [1.78, 5.35, 18.11], [0.01, 5.32, 19.12], [1.76, 3.53, 19.81], [-0.05, 3.5, 20.73], [-0.19, 5.22, 21.68], [1.78, 3.69, 22.82], [1.85, 5.26, 24.04], [-0.23, 5.35, 24.38], [1.76, 7.14, 6.76], [-1.8, 1.79, 7.71], [-0.02, 8.92, 8.64], [1.76, 7.14, 9.37], [-0.02, 7.13, 10.34], [-0.0, 8.91, 11.34], [1.78, 7.13, 11.94], [-1.78, 1.78, 12.95], [-3.56, 1.78, 13.99], [1.78, 7.13, 14.49], [0.0, 7.13, 15.53], [-3.56, 1.78, 16.57], [1.78, 7.13, 17.07], [-1.78, 1.78, 18.11], [-3.56, 1.78, 19.11], [1.8, 7.05, 19.81], [-0.04, 6.95, 20.71], [0.08, 8.77, 21.64], [1.84, 6.88, 22.78], [-1.81, 1.64, 23.4], [-0.04, 8.68, 24.25], [1.46, 7.49, 46.45], [-6.57, 4.82, 46.31], [-6.56, 4.82, 44.53], [-3.94, 10.13, 44.39], [-3.06, 7.49, 44.38], [-3.0, 3.04, 44.11], [-0.29, 8.42, 44.38], [-4.73, 3.92, 44.39], [1.46, 7.49, 42.29], [-6.56, 4.82, 42.22], [-2.11, 9.28, 42.31], [-3.0, 3.04, 42.27], [-6.56, 4.82, 40.26], [-3.89, 10.17, 40.26], [-3.0, 7.49, 40.26], [-3.0, 3.04, 40.26], [-0.33, 8.38, 40.26], [-4.78, 3.93, 40.26], [1.46, 7.49, 38.27], [-6.56, 4.82, 38.27], [-2.11, 9.28, 38.27], [-3.0, 3.04, 38.27], [-6.56, 4.82, 36.27], [-3.89, 10.17, 36.27], [-3.0, 7.49, 36.27], [-3.0, 3.04, 36.27], [-0.33, 8.38, 36.27], [-4.78, 3.93, 36.27], [1.46, 7.49, 34.28], [-6.56, 4.82, 34.28], [-2.11, 9.28, 34.28], [-3.0, 3.04, 34.28], [-6.56, 4.82, 32.28], [-3.89, 10.17, 32.28], [-3.0, 7.49, 32.28], [-3.0, 3.04, 32.28], [-0.33, 8.38, 32.28], [-4.78, 3.93, 32.28], [1.45, 7.48, 30.24], [-6.55, 4.79, 30.29], [-2.11, 9.27, 30.27], [-2.99, 3.04, 30.34], [-6.56, 4.8, 28.44], [-3.86, 10.18, 28.13], [-2.98, 7.5, 28.09], [-2.98, 3.04, 28.13], [-0.36, 8.35, 28.24], [-4.82, 3.93, 28.24], [-1.91, 9.35, 26.33], [-2.85, 3.07, 26.37], [-3.89, 5.71, 46.45], [-1.22, 6.6, 46.31], [-1.21, 6.6, 44.53], [-2.16, 4.78, 44.39], [-1.28, 2.15, 44.38], [-4.78, 8.38, 44.11], [-5.63, 6.64, 44.38], [0.62, 5.7, 44.39], [-3.89, 5.71, 42.29], [-1.22, 6.6, 42.22], [-0.33, 3.93, 42.31], [-4.78, 8.39, 42.27], [-1.22, 6.6, 40.26], [-2.11, 4.82, 40.26], [-1.22, 2.15, 40.26], [-4.78, 8.38, 40.26], [-5.67, 6.6, 40.26], [0.56, 5.71, 40.26], [-3.89, 5.71, 38.27], [-1.22, 6.6, 38.27], [-0.33, 3.93, 38.27], [-4.78, 8.38, 38.27], [-1.22, 6.6, 36.27], [-2.11, 4.82, 36.27], [-1.22, 2.15, 36.27], [-4.78, 8.38, 36.27], [-5.67, 6.6, 36.27], [0.56, 5.71, 36.27], [-3.89, 5.71, 34.28], [-1.22, 6.6, 34.28], [-0.33, 3.93, 34.28], [-4.78, 8.38, 34.28], [-1.22, 6.6, 32.28], [-2.11, 4.82, 32.28], [-1.22, 2.15, 32.28], [-4.78, 8.38, 32.28], [-5.67, 6.6, 32.28], [0.56, 5.71, 32.28], [-3.89, 5.72, 30.24], [-1.25, 6.63, 30.28], [-0.32, 3.93, 30.27], [-4.78, 8.39, 30.26], [-1.22, 6.6, 28.43], [-2.07, 4.86, 28.28], [-1.15, 2.12, 28.3], [-4.81, 8.39, 28.03], [-5.7, 6.57, 28.17], [0.51, 5.72, 28.24], [-0.37, 3.72, 26.3], [-5.06, 8.46, 26.16]], "largest_force_eV_per_A": 0.063}, "notes_on_the_results": {"warnings": ["KTaO₃'s bare levels, and so the dipole, are those of its partly filled plane, and may be far from a real surface's. So may the line-up, where the crystals hardly bond."]}, "run_times": ["structure search with the learned potential PET-MAD and D3 (205 atoms): 470 s on 16 vCPUs (AMD EPYC).", "r²SCAN+rVV10 potentials and edges of a bulk crystal in our DFT code, 2 runs (5 to 6 atoms): 4 s each on 16 vCPUs (AMD EPYC).", "HSE06 band edges of a bulk crystal in our DFT code, 2 runs (5 to 6 atoms): 6 to 7 s each on 16 vCPUs (AMD EPYC).", "r²SCAN+rVV10 relaxation of a slab in our DFT code, 4 runs (100 to 205 atoms): 88 to 3,379 s each on 16 vCPUs (Intel Xeon).", "r²SCAN+rVV10 single point of a slab in our DFT code (205 atoms): 389 s on 60 vCPUs (Intel Xeon).", "r²SCAN+rVV10 single point of a slab in our DFT code, 2 runs (100 to 105 atoms): 180 to 181 s each on 16 vCPUs (Intel Xeon)."]}